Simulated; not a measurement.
{"reaction": "Mo((CH3)3CN)2(N(CH3)2)2 + SiH(CH3)3 → MoH((CH3)3CN)2(N(CH3)2) + Si(CH3)3(N(CH3)2)", "what": "Exchange of ligands in the gas: N(CH3)2 on Mo changes places with H on the Si of SiH(CH3)3.", "abbreviations": {"(CH3)3CN": "tert-butylimido, bound by N"}, "about": "One reaction of two uncharged molecules in the gas. The first is a precursor for atomic layer or chemical vapour deposition, a fragment of one or the product of its earlier exchanges, and the other a co-reactant, etchant, by-product or radical that it may meet. Such reactions run where doses overlap, and are only analogues of those on a surface. The reaction was listed by rule, so the same pair may react faster in another way, and its molecules may never have been made. Each is taken as a monomer, though some, such as BH3 and many of Al's, dimerise. Formulas show which atoms are joined, and no multiple bonds.", "method": {"program": "PySCF 2.15.1, in Gaussian basis sets with density fitting. Elements beyond Kr have scalar-relativistic core potentials, and lighter ones no relativity.", "search": "The learned potential OrbMol-v2 searched each molecule's shapes, conformers and spins. It sought the path from random guesses with the bonds half made, and by drawing the free molecules together, and followed each saddle down on both sides. Isomers of one complex are taken to interconvert freely.", "structures": "The lowest few forms of each molecule and the lowest path's saddles were relaxed in ωB97X-D3(BJ), in def2-TZVP with def2-SVP on C and H. So were that path's intermediates, and the reactants' complex and the deepest one where the potential binds them by over 34 kJ/mol, in one whole spin. That functional also gave the harmonic vibrations (by finite differences), the dipoles, the Mayer bond orders and the Hirshfeld charges, whose free atoms are spherical, spin-restricted Hartree–Fock ones.", "energies": "Single points on those structures in def2-TZVPD, with no counterpoise correction. ωB97M-V is the main method, and each molecule has the spin that is lowest in it. Open shells are unrestricted, and so is a singlet saddle, pair's complex or molecule with a partly filled d shell, where ωB97X-D3(BJ) finds that lower. Those states were tested for stability only in that functional, from which the others start. The d⁰ molecules of Cr, Ru and Os were tested too, unless a doubt says otherwise, but are taken as open shells only where all four functionals prefer that by 8 kJ/mol or more, since exact exchange favours it. Other singlet molecules are restricted and untested. r²SCAN has no exact exchange, and usually puts barriers too low. Spin–orbit coupling is left out, but for the levels of free O, OH and halogen atoms, which are from separate first-order PBE0 runs in our DFT code.", "thermal_terms": "Ideal gases at 1 bar, of rigid rotors with unscaled harmonic vibrations, each in one conformer. The entropy of modes under about 100 cm⁻¹ is damped by Grimme's formula. All the methods share these terms.", "rates": "Transition-state theory from the free reactants over each saddle, with Eckart's tunnelling. That is in series with their meeting, as hard spheres 5 Å across, and with the products' parting, by detailed balance with such a meeting (or for a single product, with its falling apart at kT/h). They're forward rates, in the limit of high pressure, with any complex in a steady state. An error of 10 kJ/mol changes one eightfold at 300 °C. The shared entropies' error can be tenfold too, and isn't in the spread."}, "known_errors": ["Against measurements on small molecules, ωB97M-V missed three of our five marks. Its reaction enthalpies are off by 7 kJ/mol on average (8%) in 27 cases with no transition metal, which passed, and by 20 (24%) in 14 with one, which missed. Its 16 rates of abstraction are off threefold on average, which passed. Its 12 other rates are off twentyfold, and their changes between like cases by 106%, which missed. The worst are its only two of transition metals: Ti(NMe2)4 with NH3 is ten million times too slow, for no known reason, and Fe(CO)4 with H2, which changes spin, 20,000 times too fast. Its 20 activation energies are off by 7 kJ/mol (42%), which missed. In that order CCSD(T), which lacks that Ti case, is off by 6%, 16%, elevenfold, eightfold and 21%. Four more cases have no calculated rate. Nearly all the rates are of silanes and germanes, and none is of Mo, W, Ru, Rh or Ir, nor of an exchange between centres, a silylation, an addition to an oxo or a transfer of O.", "In 47 random cases with a rate, most of them small, a separate search from other random starts gave one over ten times higher in 1 (2%), by 300,000 times, and over ten times lower in 2.", "DFT refines only the potential's lowest saddle for a stage, unless that fails. "], "molecules": {"Mo((CH3)3CN)2(N(CH3)2)2": {"spin": "singlet", "reacting_bonds": ["Mo–N 1.96 Å, order 0.81"], "charges_e": ["Mo +0.76"], "dipole_D": 0.44, "symmetry_number": 2}, "SiH(CH3)3": {"spin": "singlet", "reacting_bonds": ["Si–H 1.49 Å, order 0.94"], "charges_e": ["Si +0.36"], "dipole_D": 0.64, "symmetry_number": 3}, "MoH((CH3)3CN)2(N(CH3)2)": {"spin": "singlet", "reacting_bonds": ["Mo–H 1.72 Å, order 0.90"], "charges_e": ["Mo +0.65"], "dipole_D": 2.24, "symmetry_number": 1}, "Si(CH3)3(N(CH3)2)": {"spin": "singlet", "reacting_bonds": ["Si–N 1.74 Å, order 1.07"], "charges_e": ["Si +0.41"], "dipole_D": 0.31, "symmetry_number": 1}}, "reaction_enthalpy_at_298_K_kJ_mol": {"ωB97M-V": -9.9, "PW6B95-D3(BJ)": 2.5, "PBE0-D3(BJ)": 4.2, "r²SCAN-D4": 7.4, "range": "17.3 kJ/mol, of values near zero", "signs": "differ"}, "of_which_zero_point_kJ_mol": 1.1, "reaction_entropy_at_298_K_J_mol_K": 8.3, "ωB97M-V_reaction_free_energy_at_1_bar_kJ_mol": {"100 °C": -13.4, "200 °C": -14.9, "300 °C": -16.5, "400 °C": -18.2}, "paths": [{"whole_spin": "singlet", "tries": 224, "path": "The lowest found. A lower one may exist.", "stages": [{"saddle_between": "the reactants' complex and the products' complex, by descents on the potential, whose saddle is like this one", "imaginary_mode_cm-1": "92i", "enthalpy_over_the_free_reactants_at_298_K_kJ_mol": {"ωB97M-V": 59.9, "PW6B95-D3(BJ)": 52.8, "PBE0-D3(BJ)": 56.6, "r²SCAN-D4": 61.3, "range": "8.5 kJ/mol, 15% of their mean size", "signs": "agree"}, "of_which_zero_point_kJ_mol": 11.5, "entropy_at_298_K_J_mol_K": -233.5, "parting": ["Mo–N 2.12 Å, order 0.60", "Si–H 1.55 Å, order 0.63"], "forming": ["Mo–H 1.97 Å, order 0.27", "Si–N 2.26 Å, order 0.30"], "other_bonds_between_the_two": ["Mo–Si 3.01 Å, order 0.15"], "charge_on_the_first_reactants_atoms_e": 0.1, "structure_Å": "Mo 0.00 0.00 0.00; C 1.23 -2.62 2.53; H 2.11 -2.03 2.24; H 1.56 -3.61 2.90; H 0.72 -2.10 3.36; C 0.27 -2.79 1.34; C 0.98 -3.50 0.19; H 1.29 -4.52 0.49; H 1.88 -2.94 -0.11; H 0.32 -3.58 -0.69; C -0.98 -3.57 1.76; H -1.51 -3.04 2.57; H -1.67 -3.68 0.92; H -0.71 -4.58 2.12; N -0.13 -1.46 0.93; C 1.67 -1.34 -3.09; H 0.73 -1.00 -3.54; H 2.38 -1.59 -3.90; H 1.46 -2.26 -2.51; C 2.26 -0.26 -2.18; C 2.50 1.03 -2.98; H 3.23 0.85 -3.79; H 1.56 1.39 -3.42; H 2.90 1.82 -2.33; C 3.57 -0.73 -1.53; H 3.40 -1.65 -0.95; H 4.33 -0.94 -2.30; H 3.96 0.04 -0.85; N 1.30 0.04 -1.14; C -2.57 1.54 0.61; H -2.06 2.45 0.99; H -2.66 0.84 1.44; H -3.59 1.83 0.28; N -1.83 0.94 -0.50; C -1.53 1.96 -1.50; H -1.06 1.50 -2.38; H -0.85 2.74 -1.12; H -2.46 2.47 -1.84; C 0.13 1.26 2.72; H 1.02 1.26 3.38; H -0.44 0.34 2.91; H -0.50 2.12 3.01; N 0.52 1.33 1.33; C 1.35 2.48 1.03; H 1.71 2.44 0.00; H 0.80 3.43 1.18; H 2.23 2.51 1.71; C -3.46 -1.37 0.07; H -3.96 -2.35 -0.04; H -2.85 -1.41 0.98; H -4.24 -0.60 0.20; Si -2.42 -1.02 -1.46; H -0.88 -0.90 -1.52; C -2.28 -2.76 -2.24; H -1.69 -2.74 -3.17; H -3.27 -3.19 -2.48; H -1.78 -3.47 -1.55; C -3.35 -0.09 -2.80; H -3.85 0.81 -2.44; H -2.70 0.19 -3.64; H -4.12 -0.77 -3.20"}]}], "rates": {"°C": [100, 200, 300, 400], "log10_rate_constant_cm3_per_molecule_and_s": {"ωB97M-V": [-27.0, -25.0, -23.6, -22.6], "PW6B95-D3(BJ)": [-26.0, -24.2, -23.0, -22.1], "PBE0-D3(BJ)": [-26.5, -24.6, -23.3, -22.4], "r²SCAN-D4": [-27.2, -25.1, -23.7, -22.7], "range": [1.2, 0.9, 0.7, 0.6]}, "ωB97M-V_log10_chance_per_collision": [-17.4, -15.5, -14.2, -13.2], "ωB97M-V_limited_at_300_°C_by": "a saddle", "ωB97M-V_tunnelling_factor_at_the_highest_saddle": [1.0, 1.0, 1.0, 1.0]}, "run_times": ["search over shapes, conformers and spins, with the learned potential OrbMol-v2, 2 runs (39 to 47 atoms): 222 to 395 s each on 16 vCPUs (AMD EPYC).", "ωB97X-D3(BJ) relaxations and vibrations, and single points in four functionals, in PySCF (47 atoms): 9,578 s on 32 vCPUs (Intel Xeon).", "search over shapes, conformers and spins, with the learned potential OrbMol-v2, 2 runs (14 to 22 atoms): 17 to 74 s each on 4 vCPUs (AMD EPYC, Intel Xeon).", "ωB97X-D3(BJ) relaxations and vibrations, and single points in four functionals, in PySCF (14 atoms): 213 s on 4 vCPUs (AMD EPYC).", "ωB97X-D3(BJ) relaxations and vibrations, and single points in four functionals, in PySCF (39 atoms): 6,853 s on 16 vCPUs (Intel Xeon).", "ωB97X-D3(BJ) relaxations and vibrations, and single points in four functionals, in PySCF (22 atoms): 660 s on 8 vCPUs (AMD EPYC).", "search for a reaction's path, with the learned potential OrbMol-v2 (61 atoms): 8,188 s on 16 vCPUs (AMD EPYC).", "ωB97X-D3(BJ) saddle search and vibrations, and single points in four functionals, in PySCF (61 atoms): 56,279 s on 32 vCPUs (AMD EPYC).", "search for a reaction's path, with the learned potential OrbMol-v2 (61 atoms): 2,883 s on 32 vCPUs (Intel Xeon)."]}